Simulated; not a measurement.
{"formula": "Ca3Gd4O9", "space_group": "R3", "property": "surface energy and band edges", "of": {"face": "(1 0 -1 7)", "terminations": ["half a plane of O, with O at 0.23 Å, O at 0.45 Å and O at 0.82 Å beneath it as cut", "half a plane of O, with O at 0.30 Å, O at 0.51 Å and CaO at 0.99 Å beneath it as cut"]}, "method": {"name": "r²SCAN on a slab", "program": "dft"}, "notes": ["The cut leaves half of one plane on each side, and a face that ends in a whole plane can have very different values.", "The cut breaks 11.2 Gd–O (2.21 to 2.66 Å) and 7.7 Ca–O (2.31 to 2.75 Å) bonds per nm², for the two new faces together.", "The slab's two sides differ, so its energy and stress are their means, and any pair of numbers is in the order of the terminations.", "The slab is bare and stoichiometric. A learned potential (PET-OMat, with Tb for Gd) chose its cut.", "The remaining notes are on the crystal's structure and ground state.", "The gap in r²SCAN is typically 20 to 30% too narrow, by our tests.", "r²SCAN can choose the wrong magnetic order, or give one to a crystal that really has none."], "caution": "Some of these results are doubtful; see the notes after them.", "values": {"mean_surface_energy_J_per_m2": null, "ionisation_energy_eV": null, "electron_affinity_eV": null}, "structure": {"cell": {"a": 5.839, "c": 25.449}, "sites": [["Ca", "3a", 0, 0, 0], ["Ca", "3a", 0, 0, 0.1812], ["Ca", "3a", 0, 0, 0.5652], ["Gd", "3a", 0, 0, 0.3083], ["Gd", "3a", 0, 0, 0.4352], ["Gd", "3a", 0, 0, 0.7425], ["Gd", "3a", 0, 0, 0.8732], ["O", "9b", 0.023, 0.6506, 0.0372], ["O", "9b", 0.0411, 0.3372, 0.9236], ["O", "9b", 0.0436, 0.7079, 0.485]], "relaxed_in": "r²SCAN", "starting_structure": "a guess, made by putting other elements into a known structure and scaling its cell", "slab": {"atoms": 192, "thickness_A": 17.7, "surface_cell": {"a": 5.84, "b": 29.06, "gamma": 90.0}}}, "ground_state": {"method": "r²SCAN", "program": "dft", "energy_above_hull_meV_per_atom": 143, "magnetic_order": "antiferromagnetic", "kind_of_order_is_decided_in_this_method": false}, "notes_on_the_results": {"notes": ["As cut, the slab has an electric field inside, from a polar cut or from charge that passes between its sides, and it wasn't relaxed. Another termination of this face needn't have one. Such a field tilts a slab's levels, and makes its energy depend on its thickness. So its figures are unreliable, and none is given as a value.", "The remaining notes are on the crystal's structure and ground state.", "The crystal's relaxation moved far from the starting structure.", "The magnetic order is undecided, since the lowest states are too close to rank with confidence.", "The gap depends on the order: in r²SCAN and on the same k-points, another state, with a net moment of 14.0 μB per formula unit, has a gap that is 0.17 eV narrower."], "on_the_method": {"known_error": "None applies, since it gives no value."}}, "run_times": {"this_property": ["The learned potential PET-OMat, first guess at the structure, which DFT may not use (32 atoms): 10 s on 4 vCPUs (AMD EPYC).", "The learned potential PET-OMat, screening and relaxations of candidate slabs, 7 runs: from 10 s (at most 96 atoms) to 6.1 min (at most 200 atoms, 8 faces) on 16 vCPUs, summing to 20 min.", "r²SCAN single point, 28 runs (spin-polarised): from 21 s (32 atoms, 32 k-points) to 26 min (160 atoms, 8 k-points, cell with vacuum) on 16 vCPUs, summing to 2.6 h.", "r²SCAN single point, 8 runs (spin-polarised, cell with vacuum): from 16 min to 51 min (both of those: 160 atoms, 30 k-points) on 32 vCPUs, summing to 3.6 h.", "r²SCAN relaxation in a fixed cell, 5 runs (3 k-points, spin-polarised, cell with vacuum): from 92 s (96 atoms, 6 steps) to 8.9 min (160 atoms, 11 steps) on 16 vCPUs, summing to 27 min.", "r²SCAN relaxation in a fixed cell, 2 runs (spin-polarised, cell with vacuum): 6.7 min (192 atoms, 3 k-points, 7 steps) and 23 min (160 atoms, 14 k-points, 6 steps) on 32 vCPUs (AMD EPYC).", "r²SCAN single point with band energies, 2 runs (spin-polarised, cell with vacuum): 14 min (160 atoms, 10 k-points, bands at 22 k-points) and 45 min (192 atoms, 5 k-points, bands at 14 k-points) on 16 vCPUs.", "r²SCAN single point with band energies (160 atoms, 30 k-points, bands at 14 k-points, spin-polarised, cell with vacuum): 22 min on 32 vCPUs (AMD EPYC).", "r²SCAN single point with band energies (32 atoms, 16 k-points, bands at 1 k-point, spin-polarised): 35 s on 4 vCPUs (Intel Xeon).", "HSE06 single point with band energies (32 atoms, 16 k-points, bands at 1 k-point, spin-polarised): 1.9 min on 16 vCPUs (AMD EPYC).", "HSE06 single point (96 atoms, 4 k-points, spin-polarised, cell with vacuum): 6.9 min on 32 vCPUs (AMD EPYC).", "Together these used 219 vCPU-hours.", "These runs were for 9 cuts of its faces together."]}}